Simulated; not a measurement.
{"capacitor": "A film of polar (Pca2₁) Hf₀.₅Zr₀.₅O₂ (001), 8 cation planes thick, at the polar bulk's lattice, between Co-ended CoSi₂(001) electrodes, polarised upwards, with one O moved from the film's outermost layer into the electrode at the bottom face", "model": "It's a periodic stack at 0 K, which starts as one domain with abrupt, coherent interfaces, though the search may move their outermost anions. One slab of the electrode joins the film's top to the next image's bottom, which shorts the capacitor. The cell's area is 52.8 Å², each plane has 4 of the film's cations, and the electrodes are strained onto it. The alloy is one ordered arrangement, with the same composition in every layer, so its gap can differ from a random alloy's. Unless a change is named, the film starts stoichiometric, with each face ending in half of a plane of O, one for each outermost cation. Polarisation is counted from the cubic fluorite's, with every O kept between its two planes of cations.", "method": "Plane-wave PAW DFT in VASP 6.6.1 at 520 eV, with 4 irreducible k-points, Gaussian smearing of 0.15 eV and no spin. For each face the learned potential PET-MAD proposed structures, from a basin-hopping search of the registry and the outermost atoms' places, at one orientation of the electrode. Where it found several low ones, they were ranked by three DFT steps each, in a film of 6 cation planes whose middle was held as in the bulk. The whole stack's atoms and its third cell vector were then relaxed in r²SCAN+rVV10, with PET-MAD proposing the steps. Every other method is a single point on that structure. In that relaxed stack PET-MAD tried 12 anions to take and 24 places for the atom. After three DFT steps its best starts had 0.00 eV and 0.00 eV over the one that was relaxed in r²SCAN+rVV10, as a neutral cell. The defect repeats every 53 Å² (1.9×10¹⁴ cm⁻²), with its nearest image 7.3 Å away. A defect can trade electrons with the electrodes, and a charged one is then a sheet of charge, which can cost more than a dilute one would. No atom enters or leaves the cell. Where atoms took each other's sites, the defect is given where it ended. The emptied site is carried with the cation planes beside it. The bands' shifts are those of the electrostatic potential at the cations. A barrier is the distance from the Fermi level to the film's band edge, extrapolated to its outermost cations along the straight line of the electrostatic potential at its middle's atoms, whose slope is the field. In a polar (001) fluorite that line is fitted with a tail from each face, which falls to 31% a plane, so its field is the one that the middle would have without the faces' distortions. r²SCAN+rVV10's edges are those of a crystal that repeats the film's middle, on a Γ-centred mesh and without spin–orbit coupling. A layer's offset is null where it lacks a fifth or more of the bulk's anions. The outermost layer has the O on both sides of the outermost cations.", "known_errors": "Against measurements of which electrode takes more oxygen from Hf₀.₅Zr₀.₅O₂, three of four pairs are in the right order, which just misses our mark. TiN rightly comes before RuO₂, Mo and Pt, but W wrongly comes after Pt, by 0.3 eV (9%). Faces of nearly the same energy can have very different barriers, and the search can miss a lower one. Between HfO₂, Hf₀.₅Zr₀.₅O₂ and ZrO₂ on one electrode, beyond the usual shift between those films, 30% of the barriers differed by over 0.25 eV (14% of their mean), and the worst by 2.5 eV, which can reverse the change on switching. So such a difference may come from the face that was found, and not from the film or electrode.", "numerical_checks": "The relaxation took 6 DFT points, and left a largest force of 0.013 eV/Å. A single point with spin ended with moments of up to 0.59 µB, on Co, and an energy 0.008 eV a cell lower.", "doubts": ["The electrode is strained by up to 5.1%."], "the_film's_bulk": {"lattice": "stress-free", "atoms_in_its_cell": 12, "that_cell's_r²SCAN+rVV10_edges_A": [5.245, 5.035, 5.057], "angles_deg": [90.0, 90.0, 90.0], "gaps_eV": {"r²SCAN+rVV10": 4.59, "PBEsol": 4.03, "LDA": 3.97, "RPBE": 4.14, "TASK": 5.33, "HSE06": 5.75}, "the_polar_phase's_r²SCAN+rVV10_polarisation_across_the_film_uC_per_cm2": 54.7, "its_PBEsol_optical_permittivity": 5.22}, "the_electrodes": {"crystal": "fluorite-type CoSi₂", "face": "Co-ended CoSi₂(001)", "r²SCAN+rVV10_bulk_a_b_c_A": [5.307, 5.307, 5.307], "principal_strains_to_fit_the_film_percent": [-1.2, -5.1], "atomic_planes": 7, "atoms_in_its_first_plane": {"Co": 4}}, "energy_to_make_it_eV": {"r²SCAN+rVV10": 2.77, "PBEsol": 2.52, "LDA": 2.39, "RPBE": 2.95, "the_methods_agree_in_sign": "yes", "PBEsol_on_a_finer_k-mesh": 2.51, "r²SCAN+rVV10_with_spin": 2.77}, "without_the_defect": {"outcome": "It stays polar, with 126% of the bulk's polarisation across its middle.", "r²SCAN+rVV10_barriers_at_the_bottom_and_top_eV": {"for_electrons": [1.48, 3.01], "for_holes": [3.15, 1.62]}, "r²SCAN+rVV10_upward_field_MV_per_cm": 8.8}, "r²SCAN+rVV10_surroundings": {"the_emptied_site": {"height_above_the_bottom_cation_plane_A": -1.28, "its_nearest_atoms_before_A": "Co 2.02; Co 2.03; Zr 2.11; Hf 2.15; O 2.53; O 2.62; O 2.63; Si 2.68", "and_after_A": "Co 1.62; Zr 2.11; Hf 2.21; Co 2.28; Si 2.35; O 2.41; O 2.54; O 2.60"}, "the_moved_or_added_atom": {"height_above_the_bottom_cation_plane_A": -3.25, "its_nearest_atoms_A": "Si 1.68; Si 1.70; Co 1.82; O 2.50; Si 2.57; Si 2.61; O 2.63; Co 2.74", "Bader_charge_e": -1.54, "depth_past_the_electrode's_first_plane_of_metal_A": 1.12}, "electrons_that_the_electrode's_own_atoms_gain_at_the_bottom_and_top_by_Bader": [-0.96, 0.25], "cation_planes_from_the_bottom": {"height_A": [0.0, 2.57, 5.08, 7.6, 10.11, 12.61, 15.07, 17.42], "cations'_offset_above_their_layer's_anions_A": [null, 0.41, 0.38, 0.38, 0.38, 0.39, 0.41, null], "that_offset_in_the_bulk_A": [0.29, 0.29, 0.29, 0.29, 0.29, 0.29, 0.29, 0.29], "states_at_the_Fermi_level_per_eV_and_cation": [0.063, 0.0044, 0.00047, 3.1e-05, 3.9e-05, 0.00053, 0.0082, 0.14], "cations'_mean_Bader_charge_e": [2.52, 2.66, 2.66, 2.67, 2.67, 2.67, 2.67, 2.4], "that_offset_without_the_defect_A": [null, 0.35, 0.36, 0.36, 0.36, 0.37, 0.4, null], "the_defect's_shift_of_the_bands_against_the_Fermi_level_eV": [-0.13, -0.27, -0.28, -0.2, -0.15, -0.09, -0.04, -0.01]}}, "r²SCAN+rVV10_structure": {"formula": "O64Zr16Hf16Co16Si24", "cell_A": [[5.247, 5.035, 0.0], [-5.244, 5.035, 0.0], [2.364, 2.684, 29.731]], "only_these_atoms_are_printed": "those within 4.5 Å of the defect", "the_emptied_site_x_y_z_A": [-1.61, 3.95, -1.28], "atoms_x_y_z_A": "Si 3.93 6.23 -6.47; Si 1.30 3.68 -6.45; Si -1.31 8.70 -6.45; Si 1.33 6.22 -6.42; Co -2.64 7.22 -5.11; Co 2.67 7.43 -4.97; Co -0.01 0.04 -4.95; Co -0.04 5.08 -4.93; Si -1.28 8.62 -3.97; Si 1.18 3.55 -3.97; Si -3.87 3.77 -3.80; Si -1.36 3.77 -3.60; Si 1.27 6.42 -3.39; Si -3.92 6.26 -3.38; Si -1.23 1.32 -3.37; Si -1.30 6.24 -3.36; O 2.55 4.20 -3.25; Co -0.09 7.86 -2.30; Co 0.06 2.74 -2.24; Co -2.61 4.87 -2.15; Co 2.66 5.33 -1.83; O -4.14 4.04 -1.23; O 0.98 4.02 -1.15; O 3.80 3.68 -1.15; Zr -2.93 2.84 -0.06; O 3.17 6.06 -0.05; Hf 5.01 5.02 0.01; Hf -0.26 5.13 0.01; Zr 2.33 2.88 0.04; O -2.05 6.12 0.60; O 0.57 6.84 0.63; O 0.55 1.76 0.66; O -1.35 3.69 1.11; O -4.00 4.15 1.28; O 1.24 4.21 1.32; Hf 0.03 2.74 2.51; Zr -2.58 5.14 2.52"}, "notes_on_the_results": {"doubts": ["At one face or both, the electrode's atoms moved by a median of up to 0.4 Å against the film, so the energy includes its sliding or rearranging."]}, "run_times": ["r²SCAN+rVV10 relaxation of the film's bulk crystal in VASP (12 atoms): 974 s on 32 vCPUs (AMD EPYC).", "r²SCAN+rVV10, PBEsol, LDA, RPBE, TASK band edges of the film's bulk crystal in VASP (12 atoms): 110 s on 32 vCPUs (AMD EPYC).", "HSE06 band edges of the film's bulk crystal in VASP (12 atoms): 2,856 s on 32 vCPUs (AMD EPYC).", "r²SCAN+rVV10 Berry phases and PBEsol optical permittivity of the film's bulk crystal in VASP (12 atoms): 1,084 s on 32 vCPUs (AMD EPYC).", "r²SCAN+rVV10 relaxation of an electrode's bulk crystal in VASP (12 atoms): 708 s on 16 vCPUs (AMD EPYC).", "search for an interface's structure with the learned potential PET-MAD, 2 runs (88 atoms): 374 to 718 s each on 32 vCPUs (AMD EPYC, Intel Xeon).", "first relaxation of a capacitor with the learned potential PET-MAD, 5 runs (112 to 136 atoms): 13 to 20 s each on 8 vCPUs (AMD EPYC, Intel Xeon).", "r²SCAN+rVV10 relaxation of a capacitor in VASP, with steps from PET-MAD, 8 runs (112 to 136 atoms): 2,034 to 4,081 s each on 32 vCPUs (AMD EPYC, Intel Xeon).", "search for a defect's site with the learned potential PET-MAD, 2 runs (136 atoms): 211 to 229 s each on 32 vCPUs (AMD EPYC, Intel Xeon).", "r²SCAN+rVV10 single point of a capacitor in VASP, with Bader charges by critic2, 2 runs (136 atoms): 1,478 to 1,648 s each on 32 vCPUs (AMD EPYC).", "PBEsol, LDA, RPBE single points of a capacitor in VASP, 2 runs (136 atoms): 1,293 to 1,591 s each on 32 vCPUs (AMD EPYC).", "PBEsol single point of a capacitor in VASP, 2 runs (136 atoms): 839 to 1,063 s each on 32 vCPUs (AMD EPYC).", "r²SCAN+rVV10 single point of a capacitor with spin in VASP, 2 runs (136 atoms): 3,156 to 3,376 s each on 32 vCPUs (AMD EPYC).", "single points of a capacitor in VASP, with no result: 1,564 s on 32 vCPUs (AMD EPYC).", "r²SCAN+rVV10 band edges and Berry phase of a crystal that repeats the film's middle in VASP (12 atoms): 91 s on 32 vCPUs (AMD EPYC)."]}